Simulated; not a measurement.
{"formula": "GdCmV2O8", "space_group": "I-4m2", "property": "Bader charges", "method": {"name": "r²SCAN, with Bader's analysis of the density", "program": "our DFT code", "known_error": "In our tests on over 100 crystals, our DFT code's and VASP's mean charges of an element differed by 0.01 e in the median, and by about 0.3 e at most, in perchlorates, where our DFT code's match a calculation with all the electrons."}, "notes": ["A Bader charge is not an oxidation state: in a salt it's usually smaller, and in an alloy it also counts how the atoms share the space.", "Our own script averages the atoms' charges, and gives any maximum of the density on a bond between two like atoms of a non-metal or metalloid to those atoms.", "The values leave out spin–orbit coupling.", "The remaining notes are on the crystal's structure and ground state.", "Nearly all the compounds of Cm from which the hull is built are copies of like elements' compounds, so a missing competing phase is likelier than usual.", "The gap in r²SCAN is typically 20 to 30% too narrow, by our tests.", "With spin–orbit coupling a gap in r²SCAN is usually too narrow, so it needn't be nearer the real one than the gap without.", "r²SCAN can choose the wrong magnetic order, or give one to a crystal that really has none."], "structure": {"cell": {"a": 7.259, "c": 6.375}, "sites": [["Gd", "2a", 0, 0, 0], ["Cm", "2c", 0, 0.5, 0.25], ["V", "2b", 0, 0, 0.5], ["V", "2d", 0, 0.5, 0.75], ["O", "8i", 0.1804, 0, 0.6722], ["O", "8i", 0.3169, 0, 0.0811]], "relaxed_in": "r²SCAN", "starting_structure": "a guess, made by putting other elements into another crystal's structure, with its cell estimated from like compounds, by learned potentials and a fit to DFT's volumes"}, "values": {"mean_charges_e": {"Gd": 2.26, "Cm": 2.23, "V": 2.26, "O": -1.13}, "mean_basin_volumes_Å3": {"Gd": 14.1, "Cm": 16.3, "V": 7.5, "O": 15.3}}, "ground_state": {"method": "r²SCAN", "program": "our DFT code", "energy_above_hull_meV_per_atom": 1, "magnetic_order": "ferrimagnetic"}, "run_times": {"this_property": ["Our DFT code, r²SCAN single point with Bader charges (12 atoms, 6×6×6 k-mesh, spin-polarised): 72 s on 4 vCPUs (Intel Xeon)."]}}